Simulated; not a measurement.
{"property": "the segregation of a surface solute to a step, and its effect on the step's energy", "crystal": "fcc Ir", "terrace": "(111)", "step": "the B step (close-packed, with a triangular microfacet)", "guest": "Si", "series": ["Solutes at the B step (close-packed, with a triangular microfacet) on Ir(111), by the guest", "Si as a solute at steps, by the surface and its step"], "method": "Plane-wave PAW DFT in VASP 6.6.1, in r²SCAN+rVV10, PBEsol and RPBE, with the datasets Si and Ir (made for PBE), a cutoff of 400 eV and 0.3 eV of first-order Methfessel–Paxton smearing, from which the energies are extrapolated to none. In rVV10, b is 11.95. PBEsol relaxed the atoms, keeping their symmetry, until no force passed 0.018 eV/Å, with rough real-space projectors and 8 k-points in the whole zone. Each method's energy is a single point on that structure, stretched to the method's own bulk lattice, on 18 k-points in PBEsol and as dense a mesh in the others. The runs have no spin. There is no spin–orbit, zero-point or thermal term. No reconstruction was tried, though some real faces and edges have one. The slab is a (332) vicinal face of 81 atoms, about 5 layers thick with its lowest 39 atoms held, whose terraces are 12.5 Å wide. It has one guest in each 8.1 Å along the steps. All sites share that cell and k-mesh, and the single points have a dipole correction.", "definitions": "The guest took the place of one Ir atom in the top layer: in the terrace's middle, in the step's edge, or in its foot, which is the lower terrace's first bare row. It was also added against the step, where the next row would begin, and in each sort of hollow in the terrace's middle. Those slabs have one more Ir atom, which is counted at the bulk metal's energy, as if it came from a kink. Deeper sites, kinks and pairs of guests weren't tried, and any of them may lie lower. The binding is the lowest energy in the terrace's middle less the lowest at the step, so a positive one means that the guest gathers at steps. The ratio of occupancies is the Boltzmann factor of that alone, for dilute guests in equilibrium. The change in the step's energy is for moving one guest from the terraces to each 8.1 Å of step. Distances are PBEsol's, with the edge and the terrace's plane taken at the unrelaxed sites, and neighbours' coordinates are along the step, across it towards the lower terrace, and up from the terrace. A change in the work function is from the clean slab's, is converged only to about 0.04 eV, and is left out where a run's density hadn't settled enough for that.", "known_errors": "This method missed our check against 30 observations of whether a guest gathers at steps, which asked it to beat always guessing steps. The sign of r²SCAN+rVV10's binding was right in 27 of the 29 that it was run on, and PBEsol's and RPBE's in 28 of 30, exactly as many as by that guess. Every wrong sign was that of a binding within about 0.06 eV of zero, and r²SCAN+rVV10's for Fe in Pt compared unlike magnetic states. The test is weak: only two of the observed guests stay on terraces, several were seen as rows and not as single atoms, and it doesn't test the binding's size. Those counts are for our usual k-mesh. On a denser one, r²SCAN+rVV10's binding of S on Cu(100) goes from just under zero to 0.02 eV, which makes that sign wrong too. The cell's size is the largest numerical error that we found. In PBEsol tests of guests on Cu, Mo and Ru, terraces about 1.5 times as wide moved the binding by 0.01 to 0.12 eV, which is 5 to 40% of those over 0.1 eV. From five to seven layers, that of Cu in Mo ranged from 0.30 to 0.35 eV. From five to eight, that of In in Cu fell from 0.13 to 0.09 eV, though on a denser k-mesh only from 0.11 to 0.10. Denser meshes moved four guests' bindings by at most 0.02 eV (17%), but that of S on a thinner slab of Cu(100) from 0.03 to 0.06 eV. For 40 guests on Cu and Ag that we chose for their sensitivity to the mesh, one 1.4 times as dense each way as our usual one moved the bindings by a median of 0.03 eV and by at most 0.05 eV, and those over 0.1 eV by 4 to 30%. On Al, a mesh 1.7 times as dense each way as our usual one moved them by up to 0.05 eV, which took that of Ag from 0.25 to 0.20 eV (20%). Relaxing in each method moved those of In and O on Cu, which have no spin, by under 0.01 eV (5%). In r²SCAN+rVV10 it lowered that of Mo in Cu, whose moment differs between methods, by 0.03 eV (19%). Randomly moved starts found no lower site in four cases.", "binding_to_the_step_eV": {"r²SCAN+rVV10": 0.74, "PBEsol": 0.82, "RPBE": 0.6}, "agreement": "The methods agree on its sign, and their range is 31% of their mean.", "energies_relative_to_that_in_the_terrace_eV": {"in the edge": {"r²SCAN+rVV10": -0.88, "PBEsol": -0.86, "RPBE": -0.75}, "in the foot": {"r²SCAN+rVV10": 0.01, "PBEsol": 0.21, "RPBE": 0.03}, "added against the step": {"r²SCAN+rVV10": -0.78, "PBEsol": -0.75, "RPBE": -0.65}, "added on the terrace": {"r²SCAN+rVV10": -0.14, "PBEsol": -0.04, "RPBE": -0.15}}, "lowest_at_the_step": {"r²SCAN+rVV10": "in the edge", "PBEsol": "in the edge", "RPBE": "in the edge"}, "check_of_the_k_mesh": "On the relaxations' mesh, which is about 1.5 times as coarse each way, PBEsol's binding changes by +13 meV (2%), and its energies relative to the terrace by up to 32 meV. The values' own mesh usually errs by much less.", "log10_of_the_ratio_of_the_best_step_site's_occupancy_to_the_best_terrace_site's": {"25 °C": {"r²SCAN+rVV10": 12.5, "PBEsol": 13.9, "RPBE": 10.2}, "200 °C": {"r²SCAN+rVV10": 7.9, "PBEsol": 8.8, "RPBE": 6.4}, "400 °C": {"r²SCAN+rVV10": 5.5, "PBEsol": 6.2, "RPBE": 4.5}}, "change_in_the_step's_energy_at_this_coverage_meV_per_ang": {"r²SCAN+rVV10": -91, "PBEsol": -101, "RPBE": -73}, "clean_step_energy_from_thicker_slabs_meV_per_ang": {"r²SCAN+rVV10": 237, "PBEsol": 239, "RPBE": 188}, "sites": [{"site": 1, "place": "in the terrace", "nearest_atoms": "3 Ir beneath the surface at 2.60 to 2.63 Å and 6 Ir of the terrace at 2.68 to 2.74 Å", "above_the_terrace's_plane_ang": -0.13, "energy_relative_to_that_in_the_terrace_eV": {"r²SCAN+rVV10": 0.0, "PBEsol": 0.0, "RPBE": 0.0}, "change_in_the_work_function_eV": {"PBEsol": -0.06}, "neighbours_from_the_guest_ang": ["Ir 1.34 0.77 -2.10", "Ir -1.34 0.77 -2.10", "Ir 0.00 -1.57 -2.11", "Ir 1.35 -2.31 0.07", "Ir -1.35 -2.31 0.07", "Ir 1.35 2.34 0.06", "Ir -1.35 2.34 0.06", "Ir 2.74 -0.01 0.06", "Ir -2.74 -0.01 0.06"]}, {"site": 2, "place": "in the edge", "nearest_atoms": "1 Ir beneath the surface at 2.45 Å, 2 Ir of the terrace at 2.57 Å, 2 Ir of the foot at 2.60 Å and 2 Ir of the edge at 2.73 Å", "beyond_the_edge_ang": -0.24, "above_the_edge_ang": -0.21, "energy_relative_to_that_in_the_terrace_eV": {"r²SCAN+rVV10": -0.88, "PBEsol": -0.86, "RPBE": -0.75}, "change_in_the_work_function_eV": {"PBEsol": -0.04}, "neighbours_from_the_guest_ang": ["Ir 0.00 -1.35 -2.05", "Ir -1.37 -2.17 0.13", "Ir 1.37 -2.17 0.13", "Ir -1.35 1.06 -1.95", "Ir 1.35 1.06 -1.95", "Ir 2.72 0.10 0.11", "Ir -2.72 0.10 0.11"]}, {"site": 3, "place": "in the foot", "nearest_atoms": "2 Ir of the edge at 2.37 Å and 2 Ir of the terrace at 2.39 Å", "beyond_the_edge_ang": 1.64, "above_the_edge_ang": -0.99, "energy_relative_to_that_in_the_terrace_eV": {"r²SCAN+rVV10": 0.01, "PBEsol": 0.21, "RPBE": 0.03}, "neighbours_from_the_guest_ang": ["Ir 1.35 -1.76 0.84", "Ir -1.35 -1.76 0.84", "Ir 1.36 1.51 -1.26", "Ir -1.36 1.51 -1.26", "Ir 2.75 -0.81 -1.19", "Ir -2.75 -0.81 -1.19"]}, {"site": 4, "place": "added against the step", "nearest_atoms": "1 Ir of the foot at 2.36 Å, 2 Ir of the edge at 2.55 Å and 2 Ir of the terrace at 2.56 Å", "beyond_the_edge_ang": 2.07, "above_the_edge_ang": -0.31, "energy_relative_to_that_in_the_terrace_eV": {"r²SCAN+rVV10": -0.78, "PBEsol": -0.75, "RPBE": -0.65}, "neighbours_from_the_guest_ang": ["Ir 0.00 -1.31 -1.96", "Ir -1.36 -2.15 0.21", "Ir 1.36 -2.15 0.21", "Ir -1.35 1.09 -1.87", "Ir 1.35 1.09 -1.87"]}, {"site": 5, "place": "added on the terrace, in an hcp hollow", "nearest_atoms": "3 Ir of the terrace at 2.36 Å", "above_the_terrace's_plane_ang": 1.68, "energy_relative_to_that_in_the_terrace_eV": {"r²SCAN+rVV10": -0.14, "PBEsol": -0.04, "RPBE": -0.15}, "neighbours_from_the_guest_ang": ["Ir -1.43 -0.82 -1.69", "Ir 1.43 -0.82 -1.69", "Ir 0.00 1.64 -1.70"]}, {"site": 6, "place": "added on the terrace, in an fcc hollow", "nearest_atoms": "3 Ir of the terrace at 2.37 to 2.38 Å", "above_the_terrace's_plane_ang": 1.77, "energy_above_this_place's_lowest_in_the_relaxations_eV": {"PBEsol": 0.1}}], "clean_slab_in_PBEsol": {"work_function_eV": 5.41, "atom_of_the_terrace": {"neighbours_within_3.3_ang": 9, "filled_d_states'_centre_relative_to_the_Fermi_level_eV": -3.15}, "atom_of_the_foot": {"neighbours_within_3.3_ang": 11, "filled_d_states'_centre_relative_to_the_Fermi_level_eV": -3.54}, "atom_of_the_edge": {"neighbours_within_3.3_ang": 7, "filled_d_states'_centre_relative_to_the_Fermi_level_eV": -2.91}}, "bulk_lattices_ang": {"r²SCAN+rVV10": {"a": 3.848}, "PBEsol": {"a": 3.835}, "RPBE": {"a": 3.888}}, "doubts": ["Some of these results are doubtful; see the notes after them."], "notes_on_the_results": {"doubts": ["The guest that began in the foot moved by 1.4 Å, and so has largely left that site."]}, "run_times": ["r²SCAN+rVV10 fit of a bulk lattice, in VASP (1 atoms): 113 s on 16 vCPUs (AMD EPYC).", "PBEsol fit of a bulk lattice, in VASP (1 atoms): 34 s on 16 vCPUs (AMD EPYC).", "RPBE fit of a bulk lattice, in VASP (1 atoms): 33 s on 16 vCPUs (AMD EPYC).", "PBEsol relaxation of a slab, in VASP (27 atoms): 611 s on 16 vCPUs (AMD EPYC).", "PBEsol relaxation of a slab, in VASP, 6 runs (81 to 82 atoms): 713 to 3,427 s each on 32 vCPUs (AMD EPYC, Intel Xeon).", "PBEsol single point of a slab, in VASP, 7 runs (81 to 82 atoms): 707 to 1,291 s each on 32 vCPUs (AMD EPYC, Intel Xeon).", "r²SCAN+rVV10 single point of a slab, in VASP, 5 runs (81 to 82 atoms): 1,192 to 1,928 s each on 32 vCPUs (AMD EPYC, Intel Xeon).", "RPBE single point of a slab, in VASP, 5 runs (81 to 82 atoms): 710 to 1,428 s each on 32 vCPUs (AMD EPYC, Intel Xeon)."]}